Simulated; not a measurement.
{"material": "Pm-3m ScAl₃(100) on P4/nmm Bi₂OS₂(001)", "family": "metals on semiconductors and insulators", "design": {"substrate": "Bi2OS2", "film": "ScAl3", "fit": 1}, "method": "One abrupt interface between two stoichiometric slabs in vacuum, at 0 K, with the film strained to the substrate. Indices are on the axes of each space group's standard setting. Each crystal was relaxed beforehand in r²SCAN+rVV10 in VASP. The learned potential PET-MAD ranked its faces and endings, and with D3 chose the arrangement, and but for magnetic metals and some other magnets set the film's thinning and inner displacements and each slab's far face, which DFT holds as they are. r²SCAN+rVV10 in our DFT code (PAW, 480 eV, dipole correction) relaxed up to 6 Å on each side of the interface, and the same atoms of each slab alone, for up to three pairs of endings. The values are those of the pair with the highest work of separation less the cost of its two cuts, which is the potential's less what the bare slabs gain in DFT. Band edges are those of the unstrained bulk crystals in HSE06, plus any spin–orbit shift, lined up by the atoms' potentials in each slab's middle, and followed to the interface along any field there. The spin–orbit shifts of Bi₂OS₂ are HSE06's own, on that build. They're how far the whole zone's edges move, against the mean potential, when the coupling is turned on.", "check_against_measurements": {"summary": "The barriers were compared with published measurements on 249 pairs, whatever face was measured and with a pair's two barriers related by its measured gap, and were 0.45 eV off for electrons and 0.53 for holes (root mean square), with the largest misses on wide gaps. Their differences between two substrates under one metal beat predicting none, though for electrons only narrowly without the gaps of over 5 eV, but those between two metals on one substrate didn't: they were 0.44 eV off against 0.38, though 70% of those measured at 0.2 eV or more had the right sign. The works were compared with those of 62 pairs, mostly from liquid drops on ceramics or glass and then raised by 28% (the median by which the solid metals' calculated surface energies exceed their liquids' measured surface tensions), and were 0.76 J/m² too high on average, most of all on nitrides, SiC and diamond, and their differences were worse than predicting none (1.04 against 0.54 J/m²). The dipole is unchecked. Where two metals' barriers were calculated to differ by 0.65 eV or more, the measured difference was typically a third of that, so a ranking of metals is the calculation's, and may not hold in real contacts. The 25 electron barriers that were calculated at 0.6 eV or less, with 1.5 eV or more for holes, were 0.5 eV too low on average. About a fifth of the library was added after this comparison: most of its magnets, ordered alloys and semimetals, every crystal of over 24 atoms, and those with Pr, Nd or a noble gas. Eleven electron barriers with those metals, seven of them Cr's, were then 0.77 eV off, or 0.43 without Cr on BN, which was 2.2 eV too low. Three more were stopped unfinished.", "properties": {"electron barrier": {"bar": "missed, with an error in a change of substrate of 0.63 eV, against a bar of 0.40 and 1.31 for predicting no change", "least_change_taken_as_resolved": "0.65 eV"}, "hole barrier": {"bar": "missed, with an error in a change of substrate of 0.80 eV, against a bar of 0.40 and 1.71 for predicting no change", "least_change_taken_as_resolved": "0.8 eV"}}, "failed": {"a barrier's change between two metals on one substrate": "an error of 0.44 eV, against a bar of 0.40 and 0.38 for predicting no change", "work of separation": "an error in a change of 1.04 J/m², against a bar of 0.45 and 0.54 for predicting no change"}}, "known_limit": "Against measurements of liquid metals on crystals with a gap, this method's works of separation did worse than predicting no change. They are those of ideal, clean faces, and can be many times the measured ones, above all on diamond, SiC and nitrides.", "warnings": ["Nothing tests how far the two crystals would react in time, or whether this interface could be grown. Other faces, endings or oxygen contents can give very different values."], "caution": "Some of these results are doubtful; see the notes after them.", "substrate": {"formula": "Bi2OS2", "space_group": "P4/nmm", "lattice_lengths_A": [3.951, 3.951, 13.92], "face": "(001)", "cells_in_the_ending": 1, "outer_planes_before_relaxing": "S, Bi at 0.4 Å, S at 2.9 Å", "on_the_relaxed_bare_face": "each element's outermost atom lies at a depth of 0.0 Å for S, 0.4 Å for Bi and 5.4 Å for O", "hse06_gap_eV": 0.66, "r2scan_rvv10_gap_without_spin_orbit_coupling_eV": 1.16, "spin_orbit_coupling_included": true, "bare_ionisation_energy_eV": 5.45, "bare_electron_affinity_eV": 4.79}, "film": {"formula": "ScAl3", "space_group": "Pm-3m", "lattice_lengths_A": [4.079, 4.079, 4.079], "face": "(100)", "cells_in_the_ending": 1, "outer_planes_before_relaxing": "ScAl, Al₂ at 2.0 Å", "on_the_relaxed_bare_face": "each element's outermost atom lies at a depth of 0.0 Å for Sc and 0.1 Å for Al", "note": "The lattice lengths are the unstrained crystal's, and the bare levels the strained film's.", "bare_work_function_eV": 3.59}, "fit": "1 cell of ScAl₃(100) on 1 of Bi₂OS₂(001), with [001] along [100], in 15.6 Å² and 32 atoms; the film is strained by −3.1% and −3.1% in the plane and +2.1% along its normal", "values": {"electron_barrier_eV": null, "hole_barrier_eV": null, "work_of_separation_J_per_m2": 1.4, "shortest_distance_across_A": 2.61, "interface_dipole_eV": null}, "standard_errors": {"electron_barrier_eV": null, "hole_barrier_eV": null, "interface_dipole_eV": null}, "definitions": {"electron_barrier_eV": "The substrate's conduction edge less the Fermi level.", "hole_barrier_eV": "The Fermi level less the substrate's valence edge.", "work_of_separation_J_per_m2": "The energy to part the interface into two relaxed slabs, with the film still strained.", "shortest_distance_across_A": "The shortest distance between an atom of the substrate and one of the film.", "interface_dipole_eV": "How far joining raises the film's levels against the substrate's, from where a common vacuum level puts them.", "standard_errors": "Rough allowances for tied endings, a field in a slab, charge in r²SCAN's bands or a semimetal's gap on the k-mesh. They aren't statistical, and leave out the method's own error."}, "search": ["the learned potential PET-MAD, with D3's dispersion, relaxed 32 placings of 2 pairs of endings, and has a work of separation of 1.34 J/m² for this one", "Bi₂OS₂ ends, before relaxing and in one cell of its face, in S, Bi at 0.4 Å, S at 2.9 Å", "ScAl₃ ends, before relaxing and in one cell of its face, in ScAl, Al₂ at 2.0 Å"], "other_endings": null, "bonding": "shortest distance across 2.61 Å (Sc–S, the film's atom first); contacts within 1.17 times their covalent radii and 0.7 Å of both atoms' shortest: Sc–S 6.4 per nm² at 2.61 Å", "structure": {"cell_A": [[3.951, 0.0, 0.0], [0.0, 3.951, 0.0], [0.0, 0.0, 51.2]], "symbols": "S Bi S Bi O O Bi S Bi S S Bi S Bi O O Bi S Bi S Al Al Sc Al Al Al Sc Al Al Al Sc Al", "substrate_atoms": 20, "positions_from_the_learned_potential_A": [[0.0, 1.98, 6.54], [1.97, 0.0, 6.89], [1.98, 0.0, 9.37], [0.0, 1.98, 10.71], [0.0, 0.0, 11.96], [1.98, 1.98, 11.96], [1.98, 0.0, 13.22], [0.0, 1.98, 14.57], [0.0, 1.98, 17.07], [1.98, 0.0, 17.43], [0.0, 1.98, 20.41], [1.98, 0.0, 20.77], [1.98, 0.0, 23.27], [0.0, 1.98, 24.63], [0.0, 0.0, 25.88], [1.98, 1.98, 25.88], [1.98, 0.0, 27.14], [3.95, 1.98, 28.52], [0.0, 1.98, 31.05], [1.97, 0.0, 31.46], [3.94, 0.0, 44.66], [1.96, 1.98, 44.66], [1.96, 0.0, 42.49], [3.94, 1.98, 42.56], [3.94, 0.0, 40.44], [1.96, 1.98, 40.44], [1.96, 0.0, 38.36], [3.94, 1.98, 38.38], [3.94, 0.0, 36.25], [1.96, 1.98, 36.25], [1.96, 0.0, 34.04], [3.94, 1.98, 34.39]], "relaxed_positions_A": [[0.0, 1.98, 6.54], [1.97, 0.0, 6.89], [1.98, 0.0, 9.37], [0.0, 1.98, 10.71], [0.0, 0.0, 11.96], [1.98, 1.98, 11.96], [1.98, 0.0, 13.22], [0.0, 1.98, 14.57], [0.0, 1.98, 17.07], [1.98, 0.0, 17.43], [0.0, 1.98, 20.41], [1.98, 0.0, 20.77], [1.98, 0.0, 23.27], [0.0, 1.98, 24.63], [0.0, 0.0, 25.88], [1.98, 1.98, 25.88], [1.98, 0.0, 27.14], [3.95, 1.98, 28.51], [-0.0, 1.97, 31.06], [1.97, -0.0, 31.4], [3.94, 0.0, 44.67], [1.97, 1.97, 44.67], [1.97, -0.0, 42.5], [3.94, 1.97, 42.57], [3.94, -0.0, 40.45], [1.97, 1.97, 40.45], [1.97, -0.0, 38.36], [3.94, 1.97, 38.36], [3.94, -0.0, 36.25], [1.97, 1.97, 36.25], [1.97, -0.0, 34.0], [3.94, 1.97, 34.37]], "largest_force_eV_per_A": 0.029}, "notes_on_the_results": {"warnings": ["The comparison with measurements had no search of the whole zone, and took every spin–orbit shift from r²SCAN, so it doesn't test how the edges of Bi₂OS₂ are found here."], "why_null": "Values of electron_barrier_eV, hole_barrier_eV, interface_dipole_eV and other_endings that aren't known to be sound are left out."}, "run_times": ["structure search with the learned potential PET-MAD and D3 (32 atoms): 88 s on 16 vCPUs (AMD EPYC).", "r²SCAN+rVV10 potentials and edges of a bulk crystal in our DFT code (10 atoms): 5 s on 16 vCPUs (AMD EPYC).", "HSE06 band edges of a bulk crystal in our DFT code (10 atoms): 9 s on 16 vCPUs (AMD EPYC).", "r²SCAN+rVV10 relaxation of a slab in our DFT code, 5 runs (12 to 32 atoms): 22 to 88 s each on 16 vCPUs (AMD EPYC).", "r²SCAN+rVV10 single point of a slab in our DFT code, 5 runs (12 to 32 atoms): 10 to 64 s each on 16 vCPUs (AMD EPYC, Intel Xeon).", "HSE06 band edges of Bi₂OS₂, at listed points and over the zone, in our DFT code (10 atoms): 23 s on 16 vCPUs (Intel Xeon).", "HSE06 band edges of Bi₂OS₂ over the zone, without and with spin–orbit coupling, each started from r²SCAN, in our DFT code (10 atoms): 63 s on 16 vCPUs (Intel Xeon)."]}